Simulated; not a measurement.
{"formula": "CaGaB3O7", "space_group": "Cmme", "property": "elastic stiffness", "method": {"name": "r²SCAN, from the stresses under strains of about 1% with the atoms relaxed, at 0 K", "program": "dft", "known_error": "In our tests of r²SCAN on semiconductors and insulators without moments, the bulk modulus was typically 6% from the measured one (167 crystals), and the shear modulus 4%, mostly too high (57)."}, "notes": ["The constants are the independent ones, in Voigt's notation, with x along a and y in the plane of a and b.", "The first three moduli are a polycrystal's, as Hill's means of Reuss's and Voigt's bounds, and they give the sound speeds and the Debye temperature. The hydrostatic bulk modulus is a single crystal's, in the limit of zero pressure. The minimum conductivity is Cahill's estimate of what vibrations alone would carry in the same solid fully disordered, at high temperature, and isn't the crystal's.", "An elastically stable crystal can still have unstable vibrations.", "The remaining notes are on the crystal's structure and ground state.", "The gap in r²SCAN is typically 20 to 30% too narrow, by our tests."], "values": {"bulk_modulus_GPa": 193, "shear_modulus_GPa": 117, "young_modulus_GPa": 291, "poisson_ratio": 0.25, "elastically_stable": true, "elastic_constants_GPa": {"C11": 336, "C12": 117, "C13": 70.4, "C22": 461, "C23": 87.7, "C33": 405, "C44": 106, "C55": 90.3, "C66": 96.0}, "density_g_per_cm3": 4.02, "hydrostatic_bulk_modulus_GPa": 191, "bulk_modulus_bounds_GPa": [191, 195], "shear_modulus_bounds_GPa": [113, 120], "universal_anisotropy_index": 0.34, "bulk_over_shear_modulus": 1.65, "young_moduli_along_x_y_z_GPa": [301, 410, 381], "linear_compressibilities_along_x_y_z_per_TPa": [2.15, 1.28, 1.82], "longitudinal_sound_speed_km_per_s": 9.31, "transverse_sound_speed_km_per_s": 5.39, "mean_sound_speed_km_per_s": 5.98, "debye_temperature_K": 864, "minimum_lattice_thermal_conductivity_W_per_m_K": 2.6}, "structure": {"cell": {"a": 7.968, "b": 11.806, "c": 4.464}, "sites": [["Ca", "4e", 0.25, 0.25, 0], ["Ga", "4c", 0, 0, 0], ["B", "4b", 0.25, 0, 0.5], ["B", "8m", 0, 0.1379, 0.4599], ["O", "4g", 0, 0.25, 0.3296], ["O", "8m", 0, 0.1356, 0.7735], ["O", "16o", 0.1478, 0.0748, 0.3085]], "relaxed_in": "r²SCAN", "starting_structure": "a guess, made by putting other elements into another crystal's structure, and relaxing or resizing it with learned potentials"}, "ground_state": {"method": "r²SCAN", "program": "dft", "energy_above_hull_meV_per_atom": 4, "magnetic_order": "none"}, "run_times": {"this_property": ["r²SCAN relaxation in a fixed cell for the elastic constants, 7 runs (24 atoms, 96 k-points): from 8 s (2 steps) to 23 s (6 steps) on 16 vCPUs (AMD EPYC), summing to 2.0 min."]}}